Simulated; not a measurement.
{"material": "Fm-3m NaCl(100) on P-4m2 AlInP₂(001) [zincblende (100)]", "family": "junctions of semiconductors and insulators", "design": {"substrate": "AlInP2", "film": "NaCl", "fit": 1}, "method": "One abrupt interface between two stoichiometric slabs in vacuum, at 0 K, with the film strained to the substrate. Indices are on the axes of each space group's standard setting. Each crystal was relaxed beforehand in r²SCAN+rVV10 in VASP. The learned potential PET-MAD ranked its faces and endings, and with D3 chose the arrangement, and but for magnetic metals and some other magnets set the film's thinning and inner displacements and each slab's far face, which DFT holds as they are. r²SCAN+rVV10 in our DFT code (PAW, 480 eV, dipole correction) relaxed up to 6 Å on each side of the interface, and the same atoms of each slab alone, for up to three pairs of endings. The values are those of the pair with the highest work of separation less the cost of its two cuts, which is the potential's less what the bare slabs gain in DFT. Band edges are those of the unstrained bulk crystals in HSE06, plus any spin–orbit shift from r²SCAN in VASP, lined up by the atoms' potentials in each slab's middle, and followed to the interface along any field there.", "check_against_measurements": {"summary": "The valence offsets were compared with published measurements on 103 pairs, whatever face was measured, and the conduction offsets on 40, many of them derived from measured gaps. They were 0.91 and 0.93 eV off (root mean square). Half of the valence offsets were within 0.38 eV, but 19 missed by over 1 eV, and the worst by 3.9 eV. Sorted afterwards, those with a face that is said to be made neutral by a partly filled plane, or with a warning of a field, did no better than predicting no change, and those with a gap of over 6 eV were about 1.2 eV off. The work and the dipole are unchecked. About a fifth of the library was added after this comparison: most of its magnets, ordered alloys and semimetals, every crystal of over 24 atoms, and those with Pr, Nd or a noble gas.", "properties": {"valence offset": {"bar": "missed, with a mean error in a change of 0.92 eV, against a bar of 0.35 and 1.76 for predicting no change", "least_change_taken_as_resolved": "0.95 eV"}, "conduction offset": {"bar": "missed, with a mean error in a change of 0.70 eV, against a bar of 0.35 and 1.42 for predicting no change", "least_change_taken_as_resolved": "0.95 eV"}}}, "warnings": ["Under this face, AlInP₂'s ordered cell has planes with unlike shares of In and Al, where a random alloy's are alike. So its bare levels and the values belong to this ordering and ending, and needn't be the alloy's.", "AlInP₂ is a small ordered cell, which stands for a crystal whose mixed atoms are usually disordered. Its gap and band edges may differ from a random one's by a few tenths of an eV.", "Nothing tests how far the two crystals would react in time, or whether this interface could be grown. Other faces, endings or oxygen contents can give very different values."], "caution": "Some of these results are doubtful; see the notes after them.", "substrate": {"formula": "AlInP2", "space_group": "P-4m2", "lattice_lengths_A": [4.0, 4.0, 5.688], "face": "(001)", "cells_in_the_ending": 2, "outer_planes_before_relaxing": "In, P₂ at 1.5 Å, Al₂ at 2.8 Å", "on_the_relaxed_bare_face": "each element's outermost atom lies at a depth of 0.0 Å for In, 0.3 Å for P and 1.7 Å for Al", "hse06_gap_eV": 2.19, "r2scan_rvv10_gap_without_spin_orbit_coupling_eV": 1.84, "spin_orbit_coupling_included": true, "bare_ionisation_energy_eV": 5.24, "bare_electron_affinity_eV": 3.06}, "film": {"formula": "NaCl", "space_group": "Fm-3m", "lattice_lengths_A": [5.551, 5.551, 5.551], "face": "(100)", "cells_in_the_ending": 1, "outer_planes_before_relaxing": "NaCl, NaCl at 2.8 Å", "on_the_relaxed_bare_face": "each element's outermost atom lies at a depth of 0.0 Å for Cl and 0.1 Å for Na", "note": "The lattice lengths are the unstrained crystal's, and the bare levels the strained film's.", "hse06_gap_eV": 6.69, "r2scan_rvv10_gap_without_spin_orbit_coupling_eV": 6.02, "spin_orbit_coupling_included": false, "bare_ionisation_energy_eV": 7.56, "bare_electron_affinity_eV": 0.87}, "fit": "2 cells of NaCl(100) on 2 of AlInP₂(001), with [010] along [110], in 32.0 Å² and 60 atoms; the film is strained by +1.9% and +1.9% in the plane and −0.5% along its normal", "values": {"valence_offset_eV": -3.61, "conduction_offset_eV": 0.89, "work_of_separation_J_per_m2": 0.53, "shortest_distance_across_A": 2.94, "interface_dipole_eV": -1.29, "alignment": "straddling (type I), with the lower conduction edge in AlInP₂ and the higher valence edge in AlInP₂"}, "standard_errors": {}, "definitions": {"valence_offset_eV": "The film's valence edge less the substrate's.", "conduction_offset_eV": "The film's conduction edge less the substrate's.", "work_of_separation_J_per_m2": "The energy to part the interface into two relaxed slabs, with the film still strained.", "shortest_distance_across_A": "The shortest distance between an atom of the substrate and one of the film.", "interface_dipole_eV": "How far joining raises the film's levels against the substrate's, from where a common vacuum level puts them."}, "search": ["the learned potential PET-MAD, with D3's dispersion, relaxed 32 placings, and has a work of separation of 0.63 J/m² for this one", "AlInP₂(001) is made neutral by a partly filled outer plane, and ends, before relaxing and in 2 cells of its face, in In, P₂ at 1.5 Å, Al₂ at 2.8 Å", "NaCl ends, before relaxing and in one cell of its face, in NaCl, NaCl at 2.8 Å", "AlInP₂'s indices are on its ordered cell's axes, and its (001) is the (100) face of its parent zincblende"], "other_endings": [], "bonding": "shortest distance across 2.94 Å (Na–P, the film's atom first); contacts within 1.17 times their covalent radii and 0.7 Å of both atoms' shortest: Na–P 6.3 per nm² at 2.94 Å, Na–In 6.3 per nm² at 3.28 Å", "structure": {"cell_A": [[4.0, 4.0, 0.0], [-4.0, 4.0, 0.0], [0.0, 0.0, 53.76]], "symbols": "In P P Al Al P P In In P P Al Al P P In In P P Al Al P P In In P P Al Al P P In Na Cl Na Cl Na Cl Na Cl Na Cl Na Cl Na Cl Na Cl Na Cl Na Cl Na Cl Na Cl Na Cl Na Cl", "substrate_atoms": 32, "positions_from_the_learned_potential_A": [[-0.0, 0.01, 7.08], [-0.0, 5.65, 7.39], [-0.0, 2.36, 7.39], [2.0, 2.0, 8.75], [2.0, 6.0, 8.74], [2.02, 4.0, 10.07], [-2.02, 4.0, 10.06], [0.0, 0.0, 11.61], [0.0, 4.0, 11.61], [-0.0, 6.0, 13.16], [0.0, 2.0, 13.16], [2.0, 2.0, 14.45], [2.0, 6.0, 14.45], [2.0, 4.0, 15.75], [-2.0, 4.0, 15.75], [0.0, 0.0, 17.3], [0.0, 4.0, 17.3], [-0.0, 6.0, 18.85], [0.0, 2.0, 18.85], [2.0, 2.0, 20.14], [2.0, 6.0, 20.14], [2.0, 4.0, 21.44], [-2.0, 4.0, 21.44], [4.0, 4.0, 23.02], [0.0, 4.0, 22.97], [0.0, 5.97, 24.53], [-0.0, 2.03, 24.53], [2.0, 2.0, 25.85], [-2.0, 2.0, 25.85], [2.32, 4.0, 27.17], [-2.33, 4.0, 27.17], [-0.0, 3.99, 27.75], [2.0, 4.01, 46.57], [-0.0, 6.01, 46.68], [0.01, 6.02, 43.88], [-2.01, 4.01, 43.85], [1.99, 4.01, 41.1], [-0.01, 6.01, 41.1], [-0.01, 6.01, 38.34], [-2.01, 4.01, 38.34], [1.99, 4.01, 35.58], [-0.01, 6.01, 35.58], [-0.01, 5.94, 32.85], [2.06, 4.01, 32.8], [2.26, 4.01, 30.09], [-0.0, 5.8, 30.03], [-2.0, 4.01, 46.57], [-0.0, 2.01, 46.68], [0.01, 2.02, 43.88], [1.99, 4.01, 43.85], [-2.01, 4.01, 41.1], [-0.01, 2.01, 41.1], [-0.01, 2.01, 38.34], [1.99, 4.01, 38.34], [-2.01, 4.01, 35.58], [-0.01, 2.01, 35.58], [-0.01, 2.08, 32.85], [-2.07, 4.01, 32.8], [-2.26, 4.01, 30.09], [-0.0, 2.21, 30.03]], "relaxed_positions_A": [[-0.0, 0.01, 7.08], [-0.0, 5.65, 7.39], [-0.0, 2.36, 7.39], [2.0, 2.0, 8.75], [2.0, 6.0, 8.74], [2.02, 4.0, 10.07], [-2.02, 4.0, 10.06], [0.0, 0.0, 11.61], [0.0, 4.0, 11.61], [0.0, 6.0, 13.16], [0.0, 2.0, 13.16], [2.0, 2.0, 14.45], [2.0, 6.0, 14.45], [2.0, 4.0, 15.75], [-2.0, 4.0, 15.75], [0.0, 0.0, 17.3], [0.0, 4.0, 17.3], [0.0, 6.0, 18.85], [0.0, 2.0, 18.85], [2.0, 2.0, 20.14], [2.0, 6.0, 20.14], [2.0, 4.0, 21.44], [-2.0, 4.0, 21.44], [4.0, 4.0, 23.0], [-0.0, 4.0, 22.97], [-0.0, 5.98, 24.53], [-0.0, 2.02, 24.53], [2.0, 2.0, 25.84], [-2.0, 2.0, 25.84], [2.33, 4.0, 27.17], [-2.33, 4.0, 27.17], [-0.0, 4.0, 27.72], [2.0, 4.01, 46.62], [-0.0, 6.0, 46.73], [0.01, 6.01, 43.93], [-2.0, 4.0, 43.9], [2.0, 4.01, 41.15], [-0.0, 6.01, 41.15], [-0.0, 6.01, 38.39], [-2.0, 4.01, 38.39], [2.0, 4.01, 35.63], [-0.0, 6.01, 35.63], [-0.0, 5.94, 32.87], [2.05, 4.01, 32.86], [2.24, 4.0, 30.11], [-0.0, 5.82, 30.09], [-2.0, 4.01, 46.62], [-0.0, 2.0, 46.73], [0.01, 2.01, 43.93], [2.0, 4.0, 43.9], [-2.0, 4.01, 41.15], [-0.0, 2.01, 41.15], [-0.0, 2.01, 38.39], [2.0, 4.01, 38.39], [-2.0, 4.01, 35.63], [-0.0, 2.01, 35.63], [-0.0, 2.07, 32.87], [-2.06, 4.01, 32.86], [-2.24, 4.0, 30.11], [-0.0, 2.19, 30.09]], "largest_force_eV_per_A": 0.057}, "notes_on_the_results": {"known_limit": "Our DFT code often warns that a k-mesh, which is shifted off Γ, lacks the crystal's symmetry. For 107 bulk crystals with that warning, the HSE06 gaps were within 0.1 eV of VASP's. Its effect on the slabs is untested. ", "warnings": ["AlInP₂'s bare levels, and so the dipole, are those of its partly filled plane, and may be far from a real surface's. So may the line-up, where the crystals hardly bond."]}, "run_times": ["structure search with the learned potential PET-MAD and D3 (60 atoms): 115 s on 16 vCPUs (AMD EPYC).", "r²SCAN+rVV10 potentials and edges of a bulk crystal in our DFT code, 2 runs (2 to 4 atoms): 4 to 5 s each on 16 vCPUs (AMD EPYC).", "HSE06 band edges of a bulk crystal in our DFT code, 2 runs (2 to 4 atoms): 5 to 7 s each on 16 vCPUs (AMD EPYC, Intel Xeon).", "r²SCAN+rVV10 relaxation of a slab in our DFT code, 3 runs (28 to 60 atoms): 15 to 85 s each on 16 vCPUs (AMD EPYC).", "r²SCAN+rVV10 single point of a slab in our DFT code, 3 runs (28 to 60 atoms): 9 to 37 s each on 16 vCPUs (AMD EPYC)."]}